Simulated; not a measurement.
{"material": "perovskite PbTiO₃ with 1 Zr for Ti in 8 formula units, stress-free", "wanted": "its energy against competing phases", "series": ["perovskite ATiO₃ with 1 Zr for Ti in 8 formula units, stress-free: A changes", "perovskite PbTiO₃ with n times 1 Zr for Ti, with its cations in a quasi-random order, stress-free: the share changes"], "method": "Plane-wave PAW DFT in VASP 6.6.1 (a patched build, r10), at 0 K and without spin, in a neutral periodic cell, Pb₈Ti₇ZrO₂₄. It has a cutoff of 600 eV, mostly the GW potentials, a correction for Pulay stress, and 8 k-points, moved a quarter of a step off Γ. The learned potential PET-MAD searched for distortions from 34 shaken starts, and PBEsol relaxed its lowest minimum. Each functional relaxed the atoms and the lattice itself, and went on downhill wherever a vibration at Γ was unstable, alone or with a strain, whose stiffness was taken from the learned potential. So only distortions with this cell's period were tried. Each other phase has its own search and relaxations, in a cell and on a k-mesh of its own. HSE06's energies are for the r²SCAN+rVV10 structures, as PBEsol's on a fine k-mesh plus the hybrid's change from it on a coarse one.", "definitions": "A formula unit is that of the undoped host, PbTiO₃, with its share of any added or missing atoms. Energies have no zero-point or thermal part, and no surfaces. A cell's framework is the bonds of the cations on Ti's sites, up to 1.3 times each one's mean length. The cell counts as its phase while it keeps most of the ideal framework's bonds, gains few others, and keeps roughly its shape, so it may be tilted, distorted, or rebuilt around a dopant. Coordinations are Hoppe's effective ones. Other compounds of these elements, which weren't tried, may lie lower.", "known_errors": ["These energies have no check against measurements for such oxides.", "In four cases, finer k-meshes moved these energies by up to 1.5 meV per formula unit (6% of that difference), and HSE06's by up to 4 meV (1% of that one).", "A doped cell is one arrangement, and not an average over them. So the arrangement, and the cell's shape, can decide the sign of a change, and of a trend with the share.", "The learned potential slightly favours polar forms. Of the first 135 cells that were searched again from another seed, two ended lower, by 1 and 4 meV per formula unit. "], "a_formula_unit_could_split_into": {"perovskite PbTiO₃": 0.875, "perovskite PbZrO₃": 0.125}, "its energy over the compounds into which it could split, in meV per formula unit": {"r²SCAN+rVV10": 23.3, "PBEsol": 23.5, "LDA": 26.4, "HSE06": 24.6, "methods_agree_on_the_sign": "yes"}, "each_phase_in_r²SCAN+rVV10": {"perovskite": {"space_group": "P4mm", "a_b_c_A": [3.91, 3.91, 4.204], "volume_per_formula_unit_A3": 64.28, "mean_bond_A_and_coordination": {"Pb": [2.631, 7.9], "Ti": [1.915, 4.8], "Zr": [2.053, 5.3]}, "framework's_bonds": {"ideal": 48, "lost": 1, "new": 0}, "largest_shift_from_an_ideal_site_A": 0.54, "HSE06_gap_eV": 2.98}, "perovskite PbTiO₃": {"space_group": "P4mm", "a_b_c_A": [3.875, 3.875, 4.217], "volume_per_formula_unit_A3": 63.33, "mean_bond_A_and_coordination": {"Pb": [2.623, 7.9], "Ti": [1.91, 4.7]}, "framework's_bonds": {"ideal": 24, "lost": 0, "new": 0}, "largest_shift_from_an_ideal_site_A": 0.51, "HSE06_gap_eV": 2.97}, "perovskite PbZrO₃": {"space_group": "R3c", "a_b_c_A": [4.152, 4.152, 4.153], "volume_per_formula_unit_A3": 71.61, "mean_bond_A_and_coordination": {"Pb": [2.61, 6.4], "Zr": [2.095, 5.8]}, "framework's_bonds": {"ideal": 24, "lost": 0, "new": 0}, "largest_shift_from_an_ideal_site_A": 0.51, "HSE06_gap_eV": 4.09}}, "notes_on_the_results": {"doubts": ["The functionals end in different forms of the perovskite cell, whose framework's bonds number 47 in r²SCAN+rVV10, 45 in PBEsol and 48 in the LDA."]}, "run_times": ["a search with the learned potential PET-MAD, 4 runs (20 to 40 atoms): 65 to 260 s each on 16 vCPUs (AMD EPYC).", "PBEsol relaxation in VASP, 3 runs (40 atoms): 771 to 1,114 s each on 32 vCPUs (AMD EPYC, Intel Xeon).", "PBEsol forces on displaced atoms in VASP, 3 runs (40 atoms): 1,854 to 3,129 s each on 32 vCPUs (AMD EPYC, Intel Xeon).", "r²SCAN+rVV10 relaxation in VASP (40 atoms): 1,856 s on 32 vCPUs (AMD EPYC).", "PBEsol permittivity and Born charges by perturbation theory in VASP, 2 runs (40 atoms): 3,141 to 4,572 s each on 32 vCPUs (AMD EPYC).", "r²SCAN+rVV10 forces on displaced atoms in VASP, 3 runs (40 atoms): 977 to 1,576 s each on 32 vCPUs (AMD EPYC).", "r²SCAN+rVV10 relaxation under constant forces in VASP (40 atoms): 2,223 s on 32 vCPUs (Intel Xeon).", "r²SCAN+rVV10 levels on a fine mesh in VASP (40 atoms): 1,187 s on 32 vCPUs (AMD EPYC).", "PBEsol relaxation under constant forces in VASP (40 atoms): 547 s on 32 vCPUs (Intel Xeon).", "PBEsol levels on a fine mesh in VASP, 2 runs (40 atoms): 499 to 932 s each on 32 vCPUs (AMD EPYC, Intel Xeon).", "LDA relaxation in VASP, 2 runs (40 atoms): 419 to 1,220 s each on 32 vCPUs (AMD EPYC).", "LDA forces on displaced atoms in VASP, 2 runs (40 atoms): 437 to 1,879 s each on 32 vCPUs (AMD EPYC).", "LDA permittivity and Born charges by perturbation theory in VASP (40 atoms): 4,541 s on 32 vCPUs (AMD EPYC).", "LDA relaxation under constant forces in VASP (40 atoms): 772 s on 32 vCPUs (AMD EPYC).", "LDA levels on a fine mesh in VASP (40 atoms): 727 s on 32 vCPUs (AMD EPYC).", "HSE06 single point in VASP, 3 runs (20 to 40 atoms): 475 to 2,080 s each on 32 vCPUs (AMD EPYC, Intel Xeon).", "dielectric-dependent hybrid single point in VASP (40 atoms): 1,980 s on 32 vCPUs (AMD EPYC).", "PBEsol relaxation in VASP, 5 runs (20 atoms): 95 to 377 s each on 16 vCPUs (AMD EPYC, Intel Xeon).", "PBEsol forces on displaced atoms in VASP, 3 runs (20 atoms): 807 to 1,445 s each on 16 vCPUs (AMD EPYC, Intel Xeon).", "r²SCAN+rVV10 relaxation in VASP, 2 runs (20 atoms): 641 to 903 s each on 16 vCPUs (AMD EPYC).", "PBEsol permittivity and Born charges by perturbation theory in VASP, 2 runs (20 atoms): 1,447 to 1,710 s each on 16 vCPUs (AMD EPYC).", "r²SCAN+rVV10 forces on displaced atoms in VASP, 5 runs (20 atoms): 616 to 948 s each on 16 vCPUs (AMD EPYC, Intel Xeon).", "LDA relaxation in VASP, 2 runs (20 atoms): 342 to 854 s each on 16 vCPUs (AMD EPYC).", "LDA forces on displaced atoms in VASP, 2 runs (20 atoms): 964 to 1,448 s each on 16 vCPUs (AMD EPYC).", "PBEsol levels on a fine mesh in VASP, 2 runs (20 atoms): 129 to 168 s each on 16 vCPUs (Intel Xeon)."]}